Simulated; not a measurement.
{"formula": "SrLaO2At", "space_group": "P2_1/m", "property": "orbital make-up of the electronic states", "method": {"name": "r²SCAN+rVV10, with Löwdin's projections of the states", "program": "our DFT code", "known_error": "In our tests on 61 crystals, our DFT code and VASP agreed within 0.05 eV on a centre and 1 point on a share nine times in ten, but another choice of orbitals often changes a share by 10 to 60% of itself, and typically moves a centre by 0.1 eV, or by 0.3 for an early metal's d and 0.7 for a metal's p."}, "notes": ["Our DFT code projects the states on free atoms' orbitals, made orthogonal by Löwdin's method, and our own script averages over energy, so counts and shares are approximate.", "A shell's centre is the mean energy of the middle 80% of its filled states, over all its element's atoms, and its marks are the means around their 10% and 90% points. Its count includes its share of the bonds, so a formally empty shell has one too.", "What a shell has below the lowest energy that is counted, as in the 2s bands of N, O and F, is left out, so its count can be short.", "Energies are from the valence-band top, and states are counted down to −12 eV. A shell may have gaps between its marks, so its centre is a mean and needn't be a level. Weight in a distant band can pull a mark far out, and the centre too.", "The shares of the highest filled and the lowest empty state are means over any states that are degenerate with them. Those within 0.3 eV can differ, since a flatter band nearby can outweigh that state.", "The empty d shell of Sr is projected on for the shares, and not for the counts.", "The d shells of Sr and La are wide enough to take in part of the neighbours' states, so their weight in the filled states can be too high.", "The f shell of La is empty in the free atom, so its count is mixed in from other states, and its weight in the filled states depends much on the projection.", "r²SCAN puts the empty f levels of La too low, so their share of the lowest empty states can be too high.", "These states are calculated without spin–orbit coupling, which would split At 6p.", "The remaining notes are on the crystal's structure and ground state.", "Nearly all the compounds of At from which the hull is built are copies of like elements' compounds, so a missing competing phase is likelier than usual.", "Spin–orbit coupling, left out unless a result names it, is strong in At. In our r²SCAN tests it raised four astatides' formation energies by 0.2 eV per At atom, lowered KAtF₄'s by as much, and narrowed the astatides' gaps by up to 0.9 eV.", "The gap in r²SCAN+rVV10 is typically 20 to 30% too narrow, by our tests.", "With spin–orbit coupling a gap in r²SCAN+rVV10 is usually too narrow, so it needn't be nearer the real one than the gap without."], "caution": "Some of these results are doubtful; see the notes after them.", "values": {"filled_shells": {"La 5d": {"electrons_per_atom": 1.3, "centre_eV": -1.61, "lower_mark_eV": -2.3, "upper_mark_eV": -0.7}, "La 4f": {"electrons_per_atom": 0.2, "centre_eV": -0.8, "lower_mark_eV": -1.8, "upper_mark_eV": -0.2}, "O 2p": {"electrons_per_atom": 4.9, "centre_eV": -1.02, "lower_mark_eV": -2.0, "upper_mark_eV": -0.2}, "At 6p": {"electrons_per_atom": 5.5, "centre_eV": -1.32, "lower_mark_eV": -2.2, "upper_mark_eV": -0.4}}, "shares_within_0.3_eV_of_the_valence_band_top_percent": {"O 2p": 68, "At 6p": 22, "La 4f": 2, "La 5d": 2, "Sr 4d": 2, "the rest": 4}, "shares_within_0.3_eV_of_the_conduction_band_bottom_percent": {"La 5d": 8, "Sr 4d": 4, "La 4f": 3, "At 6p": 2, "O 2p": 1, "the rest": 82}, "shares_of_the_highest_filled_state_percent": {"At 6p": 71, "O 2p": 25, "La 4f": 2, "Sr 4d": 1, "the rest": 1}, "shares_of_the_lowest_empty_state_percent": {"La 5d": 7, "Sr 4d": 4, "La 4f": 2, "O 2p": 1, "the rest": 86}}, "structure": {"cell": {"a": 7.493, "b": 4.369, "c": 8.384, "beta": 105.73}, "sites": [["Sr", "2e", 0.1476, 0.25, 0.4156], ["La", "2e", 0.1441, 0.25, 0.904], ["O", "2e", 0.9817, 0.25, 0.1083], ["O", "2e", 0.9955, 0.25, 0.6378], ["At", "2e", 0.5442, 0.25, 0.2606]], "relaxed_in": "r²SCAN+rVV10", "starting_structure": "a guess, made by putting other elements into another crystal's structure, with its cell estimated from like compounds, by learned potentials and a fit to DFT's volumes"}, "ground_state": {"method": "r²SCAN+rVV10", "program": "our DFT code", "energy_above_hull_meV_per_atom": 0, "magnetic_order": "none"}, "notes_on_the_results": {"notes": ["The rest of the states lies in shells that aren't named, such as most elements' outer s, or in no orbital, as between the atoms. At the conduction-band bottom it is so large that the named shells are a poor description. Most metals' empty p shells aren't projected on, so their neighbours' counts and shares take in part of that weight."]}, "run_times": {"this_property": ["Our DFT code, r²SCAN+rVV10 single point with density of states, 2 runs (10 atoms, 72 k-points, 728-point k-mesh for the density of states): 41 to 42 s each on 16 vCPUs (Intel Xeon).", "Of these, the runs added for the analysis of the shells (methods run: r²SCAN+rVV10) used 11 vCPU-minutes.", "Of these, the runs added for the analysis of the band edges (methods run: r²SCAN+rVV10) used 11 vCPU-minutes.", "A calculation may also rest on runs that weren't added for it."]}}